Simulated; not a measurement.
{"formula": "RaCdF4", "space_group": "Cmc2_1", "property": "electric field gradients and quadrupole couplings", "method": {"name": "r²SCAN", "program": "dft", "known_error": "In our tests on 74 crystals, 83 quadrupole couplings of various elements lay typically 10% from the measured ones, and within 25% four times in five, though small ones can be far off."}, "notes": ["The gradients are for atoms at rest. Vzz is the tensor's principal value of largest size. A site's number counts its element's sites in the structure's order.", "We haven't compared a gradient at Ra with measurement, so the known error doesn't cover it.", "The values leave out spin–orbit coupling.", "The remaining notes are on the crystal's structure and ground state.", "Nearly all the compounds of Ra from which the hull is built are copies of like elements' compounds, so a missing competing phase is likelier than usual.", "The gap of a halide in r²SCAN is typically 25 to 35% too narrow, by our tests."], "structure": {"cell": {"a": 4.456, "b": 15.838, "c": 6.067}, "sites": [["Ra", "4a", 0, 0.1599, 0], ["Cd", "4a", 0, 0.4151, 0.0428], ["F", "4a", 0, 0.0848, 0.5571], ["F", "4a", 0, 0.2984, 0.2521], ["F", "4a", 0, 0.3241, 0.769], ["F", "4a", 0, 0.4584, 0.4021]], "relaxed_in": "r²SCAN", "starting_structure": "a guess, made by putting other elements into another crystal's structure, with its cell estimated from like compounds, by learned potentials and a fit to DFT's volumes"}, "values": {"sites": {"Ra": {"Vzz_1e21_V_per_m2": 29.3, "asymmetry": 0.48}, "Cd": {"Vzz_1e21_V_per_m2": -2.96, "asymmetry": 0.48, "Vzz_axis": "at 16° to its shortest bond (to F)"}, "F1": {"Vzz_1e21_V_per_m2": 7.69, "asymmetry": 0.19}, "F2": {"Vzz_1e21_V_per_m2": 3.58, "asymmetry": 0.16}, "F3": {"Vzz_1e21_V_per_m2": 4.71, "asymmetry": 0.09}, "F4": {"Vzz_1e21_V_per_m2": 5.22, "asymmetry": 0.43}}}, "ground_state": {"method": "r²SCAN", "program": "dft", "energy_above_hull_meV_per_atom": 17, "magnetic_order": "none"}, "run_times": {"this_property": ["r²SCAN single point with electric field gradients (12 atoms, 162 k-points): 49 s on 4 vCPUs (Intel Xeon)."]}}